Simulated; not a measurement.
{"material": "amorphous Si₆₉Sr₁₈Y₁₃ oxynitride with 5% N", "family": "silicate, aluminate and oxynitride glasses", "design": {"Al": 0, "Mg": 0, "Sr": 18, "La": 0, "Y": 13, "Sc": 0, "Ta": 0, "Ti": 0, "nitrogen": 5}, "nominal_atomic_percent": {"Si": 25.44, "Sr": 6.64, "Y": 4.79, "O": 59.97, "N": 3.16}, "method": "One small cell of this glass, which a learned potential quenched from the melt. r²SCAN in the DFT code relaxed the atoms without spin, in a cell whose volume the potential had set, and HSE06 was run on the result. A gap lies between a cell's highest filled and lowest empty levels at Γ, so tail and defect states count. The formation energy is from the elements' crystals and O₂ and N₂ molecules, with no correction. The quench is many orders of magnitude faster than any real melt's, and the glass has no hydrogen or pores, so a deposited film may be denser or lighter. This composition may crystallise, unmix or lose nitrogen when it is really melted.", "check_against_measurements": "None of these values has been checked against measurements.", "atoms_in_the_cell": {"N": 2, "O": 48, "Si": 20, "Sr": 5, "Y": 4}, "shows_crystalline_order": false, "formation_energy_ev_per_atom": -3.023, "r2scan_gap_ev": 4.043, "hse06_gap_ev": 4.984, "relaxation": {"converged": true, "steps": 7, "energy_change_ev": -0.089, "largest_force_left_ev_per_angstrom": 0.043}, "structure_from_the_learned_potential": {"cubic_cell_side_angstrom": 10.451, "positions_angstrom": {"N": [[0.912, 5.457, 8.252], [5.018, 5.589, 0.483]], "O": [[2.808, 9.974, 6.212], [3.797, 3.805, 4.439], [2.413, 6.174, 3.958], [9.195, 9.118, 6.731], [1.691, 4.5, 5.82], [9.938, 3.593, 6.65], [7.179, 9.802, 8.197], [1.904, 8.754, 3.402], [2.871, 3.774, 2.0], [0.282, 0.381, 3.031], [0.306, 2.847, 8.921], [1.854, 2.213, 3.823], [2.01, 7.448, 6.944], [6.929, 5.936, 5.212], [5.358, 8.217, 4.939], [5.248, 6.254, 3.132], [7.45, 7.627, 3.259], [9.845, 6.003, 5.988], [8.063, 9.963, 0.79], [2.998, 1.766, 7.609], [4.058, 5.796, 5.944], [1.222, 4.522, 0.234], [1.707, 9.703, 0.854], [9.762, 2.915, 3.472], [10.14, 8.66, 2.043], [5.062, 3.201, 8.487], [4.687, 0.628, 9.093], [3.022, 2.515, 10.131], [0.709, 1.216, 6.716], [1.85, 7.658, 9.664], [8.881, 1.313, 7.843], [6.171, 1.557, 0.895], [4.234, 1.634, 2.829], [7.523, 0.504, 5.798], [5.417, 7.997, 9.594], [7.413, 3.274, 5.578], [9.537, 6.123, 3.072], [0.894, 2.195, 1.362], [5.641, 3.685, 2.333], [8.472, 7.336, 0.751], [6.246, 5.719, 8.415], [9.083, 4.828, 9.563], [10.075, 8.933, 9.843], [3.625, 6.124, 8.743], [7.389, 5.304, 1.89], [5.329, 1.96, 5.88], [6.748, 1.602, 3.562], [1.685, 10.161, 8.655]], "Si": [[2.014, 3.166, 0.734], [5.73, 5.256, 1.916], [1.249, 9.171, 9.821], [2.954, 5.097, 5.007], [0.436, 4.991, 6.687], [6.222, 7.034, 4.252], [3.237, 2.809, 3.302], [10.187, 2.22, 7.527], [2.16, 6.678, 8.331], [0.162, 4.43, 9.409], [2.062, 0.486, 7.247], [0.486, 1.993, 2.956], [5.76, 2.053, 2.347], [3.99, 2.061, 8.873], [6.761, 1.841, 5.181], [1.031, 9.573, 2.352], [8.296, 10.367, 7.157], [5.125, 6.404, 9.446], [9.149, 8.842, 0.751], [8.286, 6.62, 2.221]], "Sr": [[2.634, 6.363, 1.531], [6.929, 3.721, 10.019], [5.175, 10.196, 6.787], [8.407, 7.077, 8.25], [9.944, 8.078, 4.688]], "Y": [[8.851, 4.525, 4.552], [5.569, 4.323, 6.59], [6.192, 9.987, 10.177], [3.13, 8.001, 5.153]]}}, "structure_relaxed_by_dft": {"cubic_cell_side_angstrom": 10.451, "positions_angstrom": {"N": [[0.931, 5.468, 8.242], [5.058, 5.537, 0.477]], "O": [[2.774, 9.997, 6.188], [3.801, 3.826, 4.43], [2.44, 6.201, 3.951], [9.188, 9.14, 6.765], [1.681, 4.523, 5.781], [9.943, 3.631, 6.664], [7.164, 9.847, 8.221], [1.95, 8.757, 3.332], [2.875, 3.767, 2.01], [0.301, 0.371, 3.033], [0.293, 2.855, 8.926], [1.852, 2.21, 3.839], [2.038, 7.436, 6.922], [6.91, 5.897, 5.172], [5.335, 8.192, 4.946], [5.209, 6.241, 3.114], [7.4, 7.635, 3.248], [9.847, 6.028, 5.975], [8.055, 9.946, 0.776], [2.97, 1.781, 7.618], [4.061, 5.799, 5.954], [1.242, 4.517, 0.227], [1.702, 9.728, 0.818], [9.76, 2.899, 3.456], [10.149, 8.665, 2.03], [5.069, 3.175, 8.489], [4.651, 0.601, 9.099], [3.039, 2.515, 10.14], [0.683, 1.236, 6.697], [1.877, 7.677, 9.642], [8.861, 1.356, 7.816], [6.143, 1.533, 0.916], [4.245, 1.627, 2.863], [7.491, 0.488, 5.81], [5.477, 7.946, 9.646], [7.421, 3.258, 5.582], [9.53, 6.17, 3.115], [0.923, 2.183, 1.374], [5.665, 3.669, 2.363], [8.468, 7.328, 0.772], [6.265, 5.685, 8.414], [9.107, 4.86, 9.587], [10.065, 8.902, 9.846], [3.648, 6.132, 8.745], [7.405, 5.296, 1.957], [5.321, 1.959, 5.858], [6.774, 1.598, 3.565], [1.633, 10.163, 8.617]], "Si": [[2.03, 3.162, 0.734], [5.747, 5.23, 1.929], [1.233, 9.172, 9.792], [2.969, 5.113, 5.002], [0.443, 5.021, 6.67], [6.188, 7.012, 4.243], [3.24, 2.803, 3.317], [10.18, 2.243, 7.523], [2.188, 6.683, 8.318], [0.176, 4.446, 9.406], [2.036, 0.51, 7.228], [0.493, 1.986, 2.961], [5.768, 2.04, 2.369], [3.982, 2.049, 8.873], [6.762, 1.834, 5.181], [1.04, 9.573, 2.316], [8.276, 10.387, 7.172], [5.147, 6.365, 9.451], [9.137, 8.831, 0.753], [8.282, 6.634, 2.246]], "Sr": [[2.693, 6.356, 1.557], [6.946, 3.675, 10.032], [5.155, 10.212, 6.777], [8.4, 7.074, 8.288], [9.894, 8.139, 4.701]], "Y": [[8.835, 4.525, 4.53], [5.568, 4.303, 6.583], [6.16, 9.974, 10.191], [3.126, 8.021, 5.133]]}}, "run_times": ["a learned potential's quench at 7 K/ps in LAMMPS, 4 melts to a run, 4 runs (399 to 401 atoms): 3,774 to 4,177 s each on 4 vCPUs (AMD EPYC).", "a learned potential's quench of 6 small cells in LAMMPS (79 atoms): 237 s on 4 vCPUs (AMD EPYC).", "r²SCAN relaxation, 6 runs (79 to 81 atoms): 29 to 76 s each on 16 vCPUs (AMD EPYC).", "r²SCAN single point, 6 runs (79 to 81 atoms): 6 to 17 s each on 16 vCPUs (AMD EPYC, Intel Xeon).", "HSE06 single point, 6 runs (79 to 81 atoms): 12 to 36 s each on 16 vCPUs (AMD EPYC, Intel Xeon)."]}